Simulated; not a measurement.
{"series": "The ideal strength of L1₂ crystals in tension along [1 0 0]", "what_changes": "the crystal", "about": "These values are gathered from the members' own records, and the series may have further members that aren't given here. A pair of members is compared in the methods that have both. The methods disagree on it if two put it in opposite orders, each by more than any stated margin, and it's otherwise too close to tell if one is within that margin. Signs are counted likewise. A percentage is null where the mean size is within the margin. Agreement between methods doesn't show that they're right.", "quantities": [{"quantity": "the peak stress, in GPa", "methods_and_checks": ["The ideal strength is the first peak of the true stress against the engineering strain, along a path that keeps the cell's periodicity and the symmetry that the load leaves. It is an upper bound for a crystal with no defects, and real ones usually fail far below it. Each functional followed its own path in VASP 6.6.1 (a patched build). On the cases calculated so far, the main method missed its check against published measurements, most of them taken from abstracts or at second hand: the limit in tension should be at least the strength of the best whiskers, nanowires and sheets, and was 2.4 times that at the median of 31 axes. But it was over 10% below in 5, mostly fcc metals along [1 1 0], whose measurements are themselves doubtful. Over all, the order was right in 84% of the pairs whose measurements differ by over 30%."], "members": [{"member": "L1₂ Al3Sc", "note": "In r²SCAN the path becomes unstable at about 13.1% strain and 15.3 GPa, which is 79% of its highest stress, by a soft phonon at q = (0.5, 0.5, 0.5). Beyond that the crystal would leave this path. It may fail there, or turn into a less symmetric form that carries more, which wasn't followed.", "r2SCAN": 19.4, "PBEsol": 18.4, "RPBE": 16.2}, {"member": "L1₂ Ni3Al", "note": "In PBEsol the path becomes unstable at about 11.7% strain and 19.0 GPa, which is 48% of its highest stress, by a long elastic wave that runs along about (0.7, -0.7, 0) in x, y and z and moves the atoms along (0.7, 0.7, 0). Beyond that the crystal would leave this path. It may fail there, or turn into a less symmetric form that carries more, which wasn't followed.", "PBEsol": 39.7, "r2SCAN": 36.2, "RPBE": 32.5}, {"member": "L1₂ Ni3Si", "note": "In r²SCAN the path becomes unstable at about 4.8% strain and 11.6 GPa, which is 27% of its highest stress, by a soft phonon at q = (0.5, 0.5, 0.5). Beyond that the crystal would leave this path. It may fail there, or turn into a less symmetric form that carries more, which wasn't followed. At the highest stress, r²SCAN has a state with moments of up to 0.68 μB that is 5.5 meV an atom lower. On the same structure its stress is about 39.2 GPa, against 43.6 without spin.", "r2SCAN": 43.6, "PBEsol": 43.2, "RPBE": 35.7}], "agreement": {"margin": 0.2, "all methods": {"on_each_member's_sign": {"agree": 3, "disagree": 0}, "on_each_pair's_order": {"agree": 3, "disagree": 0}}, "PBEsol against r2SCAN": {"on_each_member's_sign": {"agree": 3, "disagree": 0}, "on_each_pair's_order": {"agree": 3, "disagree": 0}, "mean_difference": 0.7, "mean_absolute_difference_as_percent_of_the_mean_size": 4.9, "mean_absolute_difference_in_changes_between_members_as_percent_of_their_mean_size": 18.6}, "RPBE against r2SCAN": {"on_each_member's_sign": {"agree": 3, "disagree": 0}, "on_each_pair's_order": {"agree": 3, "disagree": 0}, "mean_difference": -4.93, "mean_absolute_difference_as_percent_of_the_mean_size": 14.9, "mean_absolute_difference_in_changes_between_members_as_percent_of_their_mean_size": 19.4}}}, {"quantity": "the strain at the peak, in per cent", "methods_and_checks": ["The ideal strength is the first peak of the true stress against the engineering strain, along a path that keeps the cell's periodicity and the symmetry that the load leaves. It is an upper bound for a crystal with no defects, and real ones usually fail far below it. Each functional followed its own path in VASP 6.6.1 (a patched build). On the cases calculated so far, the main method missed its check against published measurements, most of them taken from abstracts or at second hand: the limit in tension should be at least the strength of the best whiskers, nanowires and sheets, and was 2.4 times that at the median of 31 axes. But it was over 10% below in 5, mostly fcc metals along [1 1 0], whose measurements are themselves doubtful. Over all, the order was right in 84% of the pairs whose measurements differ by over 30%."], "members": [{"member": "L1₂ Al3Sc", "note": "In r²SCAN the path becomes unstable at about 13.1% strain and 15.3 GPa, which is 79% of its highest stress, by a soft phonon at q = (0.5, 0.5, 0.5). Beyond that the crystal would leave this path. It may fail there, or turn into a less symmetric form that carries more, which wasn't followed.", "r2SCAN": 30.0, "PBEsol": 30.0, "RPBE": 30.0}, {"member": "L1₂ Ni3Al", "note": "In PBEsol the path becomes unstable at about 11.7% strain and 19.0 GPa, which is 48% of its highest stress, by a long elastic wave that runs along about (0.7, -0.7, 0) in x, y and z and moves the atoms along (0.7, 0.7, 0). Beyond that the crystal would leave this path. It may fail there, or turn into a less symmetric form that carries more, which wasn't followed.", "PBEsol": 35.0, "r2SCAN": 30.0, "RPBE": 35.0}, {"member": "L1₂ Ni3Si", "note": "In r²SCAN the path becomes unstable at about 4.8% strain and 11.6 GPa, which is 27% of its highest stress, by a soft phonon at q = (0.5, 0.5, 0.5). Beyond that the crystal would leave this path. It may fail there, or turn into a less symmetric form that carries more, which wasn't followed. At the highest stress, r²SCAN has a state with moments of up to 0.68 μB that is 5.5 meV an atom lower. On the same structure its stress is about 39.2 GPa, against 43.6 without spin.", "r2SCAN": 30.0, "PBEsol": 30.0, "RPBE": 30.0}], "agreement": {"margin": 2.0, "all methods": {"on_each_member's_sign": {"agree": 3, "disagree": 0}, "on_each_pair's_order": {"agree": 0, "disagree": 0, "too_close_to_tell": 3}}, "PBEsol against r2SCAN": {"on_each_member's_sign": {"agree": 3, "disagree": 0}, "on_each_pair's_order": {"agree": 0, "disagree": 0, "too_close_to_tell": 3}, "mean_difference": 1.67, "mean_absolute_difference_as_percent_of_the_mean_size": 5.6, "mean_absolute_difference_in_changes_between_members_as_percent_of_their_mean_size": null}, "RPBE against r2SCAN": {"on_each_member's_sign": {"agree": 3, "disagree": 0}, "on_each_pair's_order": {"agree": 0, "disagree": 0, "too_close_to_tell": 3}, "mean_difference": 1.67, "mean_absolute_difference_as_percent_of_the_mean_size": 5.6, "mean_absolute_difference_in_changes_between_members_as_percent_of_their_mean_size": null}}}]}